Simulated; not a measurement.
{"formula": "La2Ni3Ru", "space_group": "R-3m", "property": "Bader charges", "method": {"name": "r²SCAN, with Bader's analysis of the density", "program": "our DFT code", "known_error": "In our tests on over 100 crystals, our DFT code's and VASP's mean charges of an element differed by 0.01 e in the median, and by about 0.3 e at most, in perchlorates, where our DFT code's match a calculation with all the electrons."}, "notes": ["A Bader charge is not an oxidation state: in a salt it's usually smaller, and in an alloy it also counts how the atoms share the space.", "Our own script averages the atoms' charges, and gives any maximum of the density on a bond between two like atoms of a non-metal or metalloid to those atoms.", "Electrons between the atoms, as in an electride, count as an atom's unless the density has a maximum there."], "values": {"mean_charges_e": {"La": 1.16, "Ni": -0.49, "Ru": -0.85}, "mean_basin_volumes_Å3": {"La": 19.3, "Ni": 14.5, "Ru": 18.6}}, "structure": {"cell": {"a": 5.142, "c": 13.176}, "sites": [["La", "6c", 0, 0, 0.3755], ["Ni", "9d", 0.5, 0, 0.5], ["Ru", "3a", 0, 0, 0]], "relaxed_in": "r²SCAN", "starting_structure": "a guess, made by putting other elements into another crystal's structure, and relaxing or resizing it with learned potentials"}, "ground_state": {"method": "r²SCAN", "program": "our DFT code", "energy_above_hull_meV_per_atom": 11, "magnetic_order": "none"}, "run_times": {"this_property": ["Our DFT code, r²SCAN single point with Bader charges (6 atoms, 1,024 k-points): 23 s on 4 vCPUs (AMD EPYC)."]}}